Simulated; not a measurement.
{"property": "local vibrational modes of a defect", "host": "silicon", "formula": "Si", "defect": "C on a site of Si paired with a vacancy of Si", "symbol": "C_Si–v_Si", "charge": "-1", "space_group_of_the_host": "Fd-3m", "series": ["Local modes of C on a site of Si paired with another defect, in silicon", "Local modes of C_Si–v_Si in silicon, by charge", "Local modes of C_Si–v_Si(-1) across hosts"], "method": "Every value is calculated by DFT, and not measured, in the plane-wave PAW program VASP 6.6.1, and is in the meta-GGA r²SCAN unless it's under another method's name. The cell has 216 sites, on the lattice of r²SCAN in our DFT code, with one mean-value k-point, a cutoff of 500 eV and the PAW files C_GW_new and Si. Its charge has a uniform background, and its forces no correction for that. Each run began with a rough one in PBEsol, from neutral atoms, whose mismatch in charge can set off a BRMIX warning there. The form and spin that it starts from were the lowest at this charge in HSE06, in a search of many sites, shapes and spins in our DFT code, on an earlier build, in which this charge is stable for some Fermi levels. That leaves out states whose carrier spreads into the host's bands. Such a search misses a lower form in about 4% of cases. r²SCAN relaxed that start, and moved the light atom (C#1) by ±0.02 Å along three axes. The other force constants began as the perfect supercell's in r²SCAN, with guessed springs for new bonds. Those that a local mode needs were then calculated, by further moves along it, until at least 95% of it lay along calculated moves. That analysis is by our own code. To compare methods, r²SCAN, the screened hybrid HSE06 and the GGAs PBEsol and RPBE were each set to relax the defect in a cell of 64 sites with one k-point, and to move it there along the highest of those modes, up to three (only the highest of a degenerate set), allowing for a small change in their shape. All keep that one lattice. Each method's own would change its values. There is no dispersion term, spin–orbit coupling, temperature or zero-point expansion of the lattice.", "lab_check": "For modes of heavier atoms, r²SCAN passed a check against 45 measured lines in semiconductors, with none in an oxide. It found no mode for one. Its harmonic values of the rest were 2.0% off on average and 9% at worst, and its changes between defects in one host were 8% off, with the right sign in 269 of the 270 that were over 3%. HSE06 was about 2% off, and PBEsol and RPBE 3 to 4% too low. Over both H and heavier atoms, 45 isotope shifts were 4.6% off. Most of the measured lines were read in abstracts, reviews and tables, and no mode in a gap of the host's bands was among them.", "known_error": "In four defects in silicon, a 2×2×2 k-mesh changed the local modes in this cell by at most 1.3%. But it changed the two of H beside Pt by 6% and 25%, and H beside Ag didn't converge on it, so a defect with a deep level and a soft bond can be much further off. Harder PAW files at 950 eV changed 115 defects' modes by 0.5% on average and 7% at most. Moving every atom changed three defects' by at most 0.2%. A mode near a band's edge can count as local in one cell and not in another, and one can be missed if it's weakly localised, above all in a gap, or if it lies mostly on a displaced neighbour. Under 1,000 cm⁻¹ HSE06's values, which come from its forces, are now and then rough. ", "definitions": "A local mode here lies outside the perfect crystal's phonon bands (over 1% above their top, or in a gap and 2.5% clear of them), and has at least 30% of its kinetic energy on the light atoms and their neighbours. The defect's other atoms may have modes of their own, which are given apart, and only where they were calculated and lie over 2% above the bands. The point group is that of the atoms within about 3 Å of the defect, to 0.05 Å. Modes that it makes degenerate are given as one, at their mean, since the cell's shape and its k-points can split them, and can lower the point group too. Wavenumbers are harmonic unless they're called anharmonic, and are for each element's commonest isotope. Whether a mode shows in infrared absorption or Raman scattering isn't calculated. A light atom's force constants and own wavenumbers are with every other atom held, along its three principal axes, and aren't lines of a spectrum. Its quartiles are those of the wavenumbers among which its kinetic energy along that axis is shared once all atoms move. Inside the host's bands these are rough, since they rest mostly on the perfect crystal's force constants, and are no sharp lines. A small v is a vacancy.", "notes": ["PBEsol has no values, as by our test it relaxed to another structure, or put the unpaired electrons elsewhere.", "RPBE has no values, as by our test it relaxed to another structure, or put the unpaired electrons elsewhere."], "structure_in_r²SCAN": {"shape": "One C lies 0.50 Å from a 4-fold site of Si, with 3 Si at 1.86 to 1.87 Å. A 4-fold site of Si is empty, 2.86 Å from the C.", "point_group": "Cs", "atoms_Å": {"C#1": "0.000 0.000 0.000", "Si#2": "1.328 0.927 0.921", "Si#3": "-0.920 0.925 -1.330", "Si#4": "-0.919 -1.343 0.918", "Si#5": "3.056 -0.295 -3.055"}, "largest_force_left_eV/Å": 0.007}, "electrons_in_r²SCAN": {"net_spin_μB": 1, "moments_in_the_atoms'_spheres_μB": {"Si#5": 0.23}, "least_gap_within_one_spin_at_the_k_point_eV": 0.44, "energies_of_other_net_spins_above_it_unrelaxed_with_64_sites_and_one_k_point_eV": {"3 μB": 0.3}}, "top_of_the_host's_phonon_bands_in_r²SCAN": "519 cm⁻¹, from the force constants of a perfect cell of 216 sites.", "local_modes": [{"r²SCAN_wavenumber_cm⁻¹": 785, "degeneracy": 1, "lies": "51% above the host's phonon bands", "shares_of_its_kinetic_energy": {"C#1": 0.81, "Si#2": 0.09, "Si#3": 0.09}, "moves_for_a_longest_of_1": {"C#1": "-0.71 -0.01 -0.70", "Si#2": "0.16 0.09 0.13", "Si#3": "0.12 -0.09 0.16"}, "changes_of_bonds_with_those_moves": {"C#1–Si#3": -1.07, "C#1–Si#2": 1.08}, "direction_of_C#1's_move": "0° from a ⟨110⟩ direction", "isotopes_in_r²SCAN": [{"change": "¹³C in place of ¹²C at C#1", "wavenumber_cm⁻¹": 760, "shift_cm⁻¹": -24.8}], "by_method_with_64_sites_and_one_k_point_cm⁻¹": {"r²SCAN": 775, "HSE06": 793}, "methods'_range_as_%_of_their_mean": 2.3}, {"r²SCAN_wavenumber_cm⁻¹": 777, "degeneracy": 1, "lies": "50% above the host's phonon bands", "shares_of_its_kinetic_energy": {"C#1": 0.81, "Si#4": 0.12, "Si#3": 0.04, "Si#2": 0.04}, "moves_for_a_longest_of_1": {"C#1": "0.40 0.82 -0.41", "Si#2": "-0.09 -0.09 -0.04", "Si#3": "0.04 -0.09 0.10", "Si#4": "-0.12 -0.18 0.12"}, "changes_of_bonds_with_those_moves": {"C#1–Si#3": -0.64, "C#1–Si#2": -0.62, "C#1–Si#4": 1.24}, "direction_of_C#1's_move": "20° from a ⟨111⟩ direction", "isotopes_in_r²SCAN": [{"change": "¹³C in place of ¹²C at C#1", "wavenumber_cm⁻¹": 753, "shift_cm⁻¹": -24.5}, {"change": "³⁰Si in place of ²⁸Si at Si#4", "wavenumber_cm⁻¹": 774, "shift_cm⁻¹": -3.0}], "by_method_with_64_sites_and_one_k_point_cm⁻¹": {"r²SCAN": 747, "HSE06": 762}, "methods'_range_as_%_of_their_mean": 2.1}], "light_atoms_in_r²SCAN": [{"atom": "C#1", "neighbours_Å": {"Si#3": 1.863, "Si#2": 1.863, "Si#4": 1.868}, "principal_axes": [{"axis": "0.71 0.01 0.70", "force_constant_eV/Å²": 22.6, "own_wavenumber_cm⁻¹": 715, "quartiles_cm⁻¹": [790, 790, 790]}, {"axis": "-0.40 -0.82 0.41", "force_constant_eV/Å²": 22.1, "own_wavenumber_cm⁻¹": 708, "quartiles_cm⁻¹": [780, 780, 780]}, {"axis": "-0.58 0.57 0.58", "force_constant_eV/Å²": 4.59, "own_wavenumber_cm⁻¹": 322, "quartiles_cm⁻¹": [260, 260, 390]}]}], "bonds_by_method_with_64_sites_and_one_k_point_Å": {"mean from C#1 to Si#3, Si#2 and Si#4": {"r²SCAN": 1.873, "HSE06": 1.868}}, "host_crystal": {"primitive_cell_Å": ["0.0000 2.7221 -2.7221", "-2.7221 -2.7221 0.0000", "0.0000 2.7221 2.7221"], "supercell_matrices": {"216 sites": [[-3, -6, -3], [-3, 0, 3], [-3, 0, -3]], "64 sites": [[-2, -4, -2], [-2, 0, 2], [-2, 0, -2]]}}, "run_times": ["r²SCAN relaxation, force constants and local modes, in VASP, in the main cell (215 atoms): 9,833 s on 32 vCPUs (AMD EPYC).", "r²SCAN relaxation and displacements, in VASP, in the small cell (63 atoms): 443 s on 16 vCPUs (AMD EPYC).", "HSE06 relaxation and displacements, in VASP, in the small cell (63 atoms): 987 s on 32 vCPUs (AMD EPYC).", "PBEsol relaxation and displacements, in VASP, in the small cell (63 atoms): 259 s on 16 vCPUs (AMD EPYC).", "RPBE relaxation and displacements, in VASP, in the small cell (63 atoms): 344 s on 16 vCPUs (AMD EPYC).", "r²SCAN single point at another spin, in VASP, in the small cell (63 atoms): 45 s on 16 vCPUs (AMD EPYC)."]}